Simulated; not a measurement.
{"reaction": "PtCl2(CO)2 + CH3CH(CH3)OH → Pt(CH3CH(CH3)O)Cl(CO)2 + HCl", "what": "Protolysis in the gas: the CH3CH(CH3)O of CH3CH(CH3)OH takes the place of Cl on Pt, and that leaves with its H.", "abbreviations": {"CH3CH(CH3)O": "isopropoxide"}, "about": "One reaction of two uncharged molecules in the gas. The first is a precursor for atomic layer or chemical vapour deposition, a fragment of one or the product of its earlier exchanges, and the other a co-reactant, etchant, by-product or radical that it may meet. Such reactions run where doses overlap, and are only analogues of those on a surface. The reaction was listed by rule, so the same pair may react faster in another way, and its molecules may never have been made. Each is taken as a monomer, though some, such as BH3 and many of Al's, dimerise. Formulas show which atoms are joined, and no multiple bonds.", "method": {"program": "PySCF 2.15.1, in Gaussian basis sets with density fitting. Elements beyond Kr have scalar-relativistic core potentials, and lighter ones no relativity.", "search": "The learned potential OrbMol-v2 searched each molecule's shapes, conformers and spins. It sought the path from random guesses with the bonds half made, and by drawing the free molecules together, and followed each saddle down on both sides. Isomers of one complex are taken to interconvert freely.", "structures": "The lowest few forms of each molecule and the lowest path's saddles were relaxed in ωB97X-D3(BJ), in def2-TZVP with def2-SVP on C and H. So were that path's intermediates, and the reactants' complex and the deepest one where the potential binds them by over 34 kJ/mol, in one whole spin. That functional also gave the harmonic vibrations (by finite differences), the dipoles, the Mayer bond orders and the Hirshfeld charges, whose free atoms are spherical, spin-restricted Hartree–Fock ones.", "energies": "Single points on those structures in def2-TZVPD, with no counterpoise correction. ωB97M-V is the main method, and each molecule has the spin that is lowest in it. Open shells are unrestricted, and so is a singlet saddle, pair's complex or molecule with a partly filled d shell, where ωB97X-D3(BJ) finds that lower. Those states were tested for stability only in that functional, from which the others start. The d⁰ molecules of Cr, Ru and Os were tested too, unless a doubt says otherwise, but are taken as open shells only where all four functionals prefer that by 8 kJ/mol or more, since exact exchange favours it. Other singlet molecules are restricted and untested. r²SCAN has no exact exchange, and usually puts barriers too low. Spin–orbit coupling is left out, but for the levels of free O, OH and halogen atoms, which are from separate first-order PBE0 runs in our DFT code.", "CCSD(T)": "On restricted Hartree–Fock orbitals with a frozen core, in def2-TZVPP, plus MP2's change on going to def2-QZVPP. It isn't extrapolated to a complete basis. Transition metals' outer s and p shells, and the d shells of Ga to Br and In to I, are correlated in these valence bases with no counterpoise correction, which overbinds their saddles and complexes (by up to 26 kJ/mol, or 39%, in a few tests in MP2).", "thermal_terms": "Ideal gases at 1 bar, of rigid rotors with unscaled harmonic vibrations, each in one conformer. The entropy of modes under about 100 cm⁻¹ is damped by Grimme's formula. All the methods share these terms.", "rates": "Transition-state theory from the free reactants over each saddle, with Eckart's tunnelling. That is in series with their meeting, as hard spheres 5 Å across, and with the products' parting, by detailed balance with such a meeting (or for a single product, with its falling apart at kT/h). They're forward rates, in the limit of high pressure, with any complex in a steady state. An error of 10 kJ/mol changes one eightfold at 300 °C. The shared entropies' error can be tenfold too, and isn't in the spread."}, "known_errors": ["Against measurements on small molecules, ωB97M-V missed three of our five marks. Its reaction enthalpies are off by 7 kJ/mol on average (8%) in 27 cases with no transition metal, which passed, and by 20 (24%) in 14 with one, which missed. Its 16 rates of abstraction are off threefold on average, which passed. Its 12 other rates are off twentyfold, and their changes between like cases by 106%, which missed. The worst are its only two of transition metals: Ti(NMe2)4 with NH3 is ten million times too slow, for no known reason, and Fe(CO)4 with H2, which changes spin, 20,000 times too fast. Its 20 activation energies are off by 7 kJ/mol (42%), which missed. In that order CCSD(T), which lacks that Ti case, is off by 6%, 16%, elevenfold, eightfold and 21%. Four more cases have no calculated rate. Nearly all the rates are of silanes and germanes, and none is of Mo, W, Ru, Rh or Ir, nor of an exchange between centres, a silylation, an addition to an oxo or a transfer of O.", "In 47 random cases with a rate, most of them small, a separate search from other random starts gave one over ten times higher in 1 (2%), by 300,000 times, and over ten times lower in 2.", "DFT refines only the potential's lowest saddle for a stage, unless that fails. "], "molecules": {"PtCl2(CO)2": {"spin": "singlet", "reacting_bonds": ["Pt–Cl 2.28 Å, order 0.81"], "charges_e": ["Pt +0.33"], "dipole_D": 5.68, "symmetry_number": 2}, "CH3CH(CH3)OH": {"spin": "singlet", "reacting_bonds": ["H–O 0.96 Å, order 0.98"], "dipole_D": 1.7, "symmetry_number": 1}, "Pt(CH3CH(CH3)O)Cl(CO)2": {"spin": "singlet", "reacting_bonds": ["Pt–O 1.96 Å, order 0.73"], "charges_e": ["Pt +0.37"], "dipole_D": 3.74, "symmetry_number": 1}, "HCl": {"spin": "singlet", "reacting_bonds": ["H–Cl 1.28 Å, order 0.99"], "dipole_D": 1.26, "symmetry_number": 1}}, "reaction_enthalpy_at_298_K_kJ_mol": {"ωB97M-V": 73.7, "PW6B95-D3(BJ)": 73.1, "PBE0-D3(BJ)": 75.3, "r²SCAN-D4": 64.9, "CCSD(T)": 65.1, "range": "10.4 kJ/mol, 15% of their mean size", "signs": "agree"}, "of_which_zero_point_kJ_mol": -10.6, "reaction_entropy_at_298_K_J_mol_K": -30.8, "ωB97M-V_reaction_free_energy_at_1_bar_kJ_mol": {"100 °C": 85.8, "200 °C": 89.5, "300 °C": 93.3, "400 °C": 97.0}, "paths": [{"whole_spin": "singlet", "tries": 296, "path": "The lowest found. A lower one may exist.", "stages": [{"saddle_between": "the reactants' complex and an intermediate that of the reacting bonds has only the old H–O and the new Pt–O, by descents in DFT", "imaginary_mode_cm-1": "130i", "enthalpy_over_the_free_reactants_at_298_K_kJ_mol": {"ωB97M-V": 79.2, "PW6B95-D3(BJ)": 88.1, "PBE0-D3(BJ)": 90.3, "r²SCAN-D4": 90.3, "range": "11.1 kJ/mol, 13% of their mean size", "signs": "agree"}, "of_which_zero_point_kJ_mol": 2.7, "entropy_at_298_K_J_mol_K": -176.1, "parting": ["Pt–Cl 2.71 Å, order 0.42", "H–O 0.99 Å, order 0.84"], "forming": ["Pt–O 2.29 Å, order 0.28", "H–Cl 2.03 Å, order 0.17"], "charge_on_the_first_reactants_atoms_e": -0.08, "structure_Å": "Pt 0.00 0.00 0.00; C 0.61 1.84 0.26; O 0.99 2.89 0.42; C -0.49 -1.84 -0.28; O -0.76 -2.92 -0.46; Cl 2.09 -0.51 -0.79; Cl -0.83 0.66 2.49; C -2.48 1.49 -2.09; H -3.02 0.62 -2.49; H -2.82 2.38 -2.63; H -1.41 1.34 -2.30; C -2.74 1.63 -0.60; H -2.16 2.49 -0.21; C -4.21 1.81 -0.26; H -4.35 1.89 0.83; H -4.80 0.96 -0.63; H -4.60 2.74 -0.72; O -2.25 0.43 0.04; H -2.23 0.57 1.03"}, {"saddle_between": "an intermediate that of the reacting bonds has only the old H–O and the new Pt–O and the products' complex, by descents on the potential, whose saddle is like this one", "imaginary_mode_cm-1": "23i", "enthalpy_over_the_free_reactants_at_298_K_kJ_mol": {"ωB97M-V": 65.7, "PW6B95-D3(BJ)": 76.3, "PBE0-D3(BJ)": 74.0, "r²SCAN-D4": 73.9, "range": "10.6 kJ/mol, 15% of their mean size", "signs": "agree"}, "of_which_zero_point_kJ_mol": -7.8, "entropy_at_298_K_J_mol_K": -176.5, "parting": ["Pt–Cl 3.67 Å, order 0.09", "H–O 1.51 Å, order 0.14"], "forming": ["Pt–O 2.01 Å, order 0.60", "H–Cl 1.36 Å, order 0.81"], "charge_on_the_first_reactants_atoms_e": 0.1, "structure_Å": "Pt 0.00 0.00 0.00; C 0.74 0.32 -1.76; O 1.23 0.48 -2.76; C -0.64 -0.43 1.80; O -0.99 -0.70 2.84; Cl -2.22 -2.78 -0.89; Cl 2.16 -0.10 0.78; C -2.09 2.41 -1.11; H -2.43 3.12 -1.88; H -2.63 2.62 -0.18; H -1.02 2.59 -0.93; C -2.35 0.97 -1.55; H -1.79 0.77 -2.49; C -3.83 0.71 -1.82; H -3.99 -0.33 -2.13; H -4.20 1.37 -2.61; H -4.41 0.89 -0.90; O -1.93 0.05 -0.55; H -2.20 -1.42 -0.79"}], "lowest_complexes_found": [{"what": "the reactants' complex", "enthalpy_over_the_free_reactants_at_298_K_kJ_mol": {"ωB97M-V": -30.5, "PW6B95-D3(BJ)": -27.4, "PBE0-D3(BJ)": -27.6, "r²SCAN-D4": -27.4, "range": "3.1 kJ/mol, 11% of their mean size", "signs": "agree"}, "entropy_at_298_K_J_mol_K": -155.2, "parting": ["Pt–Cl 2.30 Å, order 0.78", "H–O 0.97 Å, order 0.95"], "forming": ["Pt–O 3.21 Å, order 0.06", "H–Cl 2.62 Å, order 0.04"], "charge_on_the_first_reactants_atoms_e": 0.01}, {"what": "an intermediate that of the reacting bonds has only the old H–O and the new Pt–O", "enthalpy_over_the_free_reactants_at_298_K_kJ_mol": {"ωB97M-V": 60.3, "PW6B95-D3(BJ)": 63.3, "PBE0-D3(BJ)": 57.6, "r²SCAN-D4": 57.4, "range": "5.9 kJ/mol, 10% of their mean size", "signs": "agree"}, "entropy_at_298_K_J_mol_K": -179.5, "parting": ["Pt–Cl 3.27 Å, order 0.07", "H–O 1.00 Å, order 0.84"], "forming": ["Pt–O 2.10 Å, order 0.42", "H–Cl 1.99 Å, order 0.21"], "charge_on_the_first_reactants_atoms_e": -0.15}]}], "rates": {"°C": [100, 200, 300, 400], "log10_rate_constant_cm3_per_molecule_and_s": {"ωB97M-V": [-26.9, -24.5, -23.0, -21.9], "PW6B95-D3(BJ)": [-28.1, -25.5, -23.8, -22.6], "PBE0-D3(BJ)": [-28.4, -25.7, -24.0, -22.8], "r²SCAN-D4": [-28.4, -25.7, -24.0, -22.7], "range": [1.5, 1.2, 1.0, 0.9]}, "ωB97M-V_log10_chance_per_collision": [-17.4, -15.1, -13.6, -12.5], "ωB97M-V_limited_at_300_°C_by": "a saddle", "ωB97M-V_tunnelling_factor_at_the_highest_saddle": [1.0, 1.0, 1.0, 1.0]}, "run_times": ["search over shapes, conformers and spins, with the learned potential OrbMol-v2, 4 runs (2 to 17 atoms): 10 to 107 s each on 4 vCPUs (AMD EPYC).", "ωB97X-D3(BJ) relaxations and vibrations, and single points in four functionals, in PySCF (7 atoms): 2,332 s on 16 vCPUs (AMD EPYC).", "ωB97X-D3(BJ) relaxations and vibrations, and single points in four functionals, in PySCF, 2 runs (2 to 12 atoms): 8 to 201 s each on 4 vCPUs (AMD EPYC).", "ωB97X-D3(BJ) relaxations and vibrations, and single points in four functionals, in PySCF (17 atoms): 2,035 s on 8 vCPUs (AMD EPYC).", "search for a reaction's path, with the learned potential OrbMol-v2, 3 runs (19 atoms): 603 to 1,069 s each on 16 vCPUs (AMD EPYC, Intel Xeon).", "ωB97X-D3(BJ) saddle search and vibrations, and single points in four functionals, in PySCF, 2 runs (19 atoms): 1,756 to 3,593 s each on 16 vCPUs (AMD EPYC).", "ωB97X-D3(BJ) relaxation of a complex, its vibrations, and single points in four functionals, in PySCF, 2 runs (19 atoms): 1,684 to 1,976 s each on 16 vCPUs (AMD EPYC).", "CCSD(T) in a triple-zeta basis, and MP2 in that and a quadruple-zeta one, in PySCF (7 atoms): 822 s on 16 vCPUs (AMD EPYC).", "CCSD(T) in a triple-zeta basis, and MP2 in that and a quadruple-zeta one, in PySCF (12 atoms): 253 s on 8 vCPUs (Intel Xeon).", "CCSD(T) in a triple-zeta basis, and MP2 in that and a quadruple-zeta one, in PySCF (17 atoms): 9,081 s on 32 vCPUs (AMD EPYC).", "CCSD(T) in a triple-zeta basis, and MP2 in that and a quadruple-zeta one, in PySCF (2 atoms): 4 s on 4 vCPUs (AMD EPYC)."]}